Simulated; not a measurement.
{"title": "Ar dissolved in TaSi₂, between its sites and at its vacancies", "series": ["Ar in silicides, at vacancies", "Ar in silicides, between the sites", "Light impurities in TaSi₂, at Si vacancies", "Light impurities in TaSi₂, at Ta vacancies", "Light impurities in TaSi₂, between the sites"], "method": "Plane-wave PAW DFT in VASP 6.6.1, in a neutral periodic cell of the ideal crystal, of fixed size, with no spin–orbit coupling. The supercells have no spin, though PBEsol tested the guest's main structures for a moment. The learned potentials PET-OMat-S 1.0 and PET-MAD-S 1.6 proposed structures and shaped the optimiser's steps, and give none of the values. r²SCAN relaxed them with quicker settings: a coarse 2×2×2 k-mesh, a smearing of 0.2 eV, a cutoff of 400 eV, and softer PAW datasets, some with fewer semicore shells. Those also gave the guest's force constants, by central differences with the host held still. Its final energies are single points at 500 eV, with the recommended or harder datasets, on a 5×4×4 mesh in the coarse mesh's density (Harris's energy), extrapolated from a smearing of 0.1 eV to none. For those each structure was given any symmetry that it had within 0.1 Å, and stretched to those datasets' lattice, which was relaxed at 800 eV. r²SCAN+rVV10, PBEsol and RPBE gave single points at those structures on the coarse mesh, stretched to each one's own lattice (for r²SCAN+rVV10 only to first order, by the pressure), and take r²SCAN's correction for the mesh and its force constants. Each relaxed its own gases and elements.", "search": "Each potential relaxed the guest from starts all over the crystal and within 2.8 Å of each vacancy, and shook the lowest forms. Forms with a neighbour of another element in the vacancy, and the guest at that neighbour's site, were also sought. r²SCAN screened the unlike low ones by single points, and relaxed the likeliest. A lower form can be missed, and the guest meets no other defect or guest. Twenty random cases were searched again, harder and from another seed but with the same potentials. They gave no lower interstitial, and one trap that was 0.04 eV lower. ", "definitions": "A solution energy is that of putting one guest atom in the crystal, in the lowest form found, and is positive where that costs energy. It's static unless it has the zero-point energies, of the guest and the gas alone. At a vacancy the guest may take the empty site or lie beside it, and the removed atom joins its own pure element (diamond-cubic Si; body-centred cubic Ta), so those energies are lower in a crystal that is poor in that element, and the sites are not for one equilibrium. A binding energy is that gained when an interstitial guest meets a vacancy that is already there. A solubility is the guests per host atom in equilibrium with 1 bar of each named gas, for an ideal gas and guests that don't meet. Above about −2 it only says how far the guest's activity must fall for the solution to be dilute, and any compound that the guest forms with the host would cap it. Values at a temperature count the guest's own harmonic vibrations and its equivalent places, but not the host's vibrations, expansion, melting or changes of phase, which can be worth a decade or two. A relaxation volume is the defect's swelling of the crystal at a fixed shape: the rise in the cell's pressure times its volume, over the bulk modulus for an even scaling of the perfect crystal. A free crystal's can differ much where the crystal is anisotropic or its atoms shift under pressure, and a small one even in sign. The strain energy is roughly what the even swelling would release, and hasn't been taken off.", "known_errors": "We found no sound measurement for this sort of guest and host, so these values are unchecked. In tests, a still finer mesh moved solution and binding energies by up to 0.07 eV (6%) in eight cases, harder datasets at 600 eV by up to 0.04 eV (1%) in six, and a self-consistent density moved five solution energies by up to 0.03 eV (1%). Seventeen metals' vacancies were within 3% of a second program's. The fine mesh's own correction can be 0.6 eV (20 to 60%), so the other methods, which borrow it, aren't wholly independent. The cell's size wasn't tested. Relaxation volumes come from the coarse mesh, and were up to 12% off for five interstitials, and probably about 20% for copper's vacancy, though one doubtful test gave 50%.", "host": {"name": "TaSi₂", "structure": "CrSi₂ type", "space_group": "P6_222 (180)", "r²SCAN lattice constants, Å": [4.782, 4.781, 6.559], "r²SCAN bulk modulus, under a uniform stretch with no relaxation, GPa": 198, "supercell": "162 sites, about 13 Å or more from their images", "formation energy, eV per atom": {"r²SCAN": -0.45, "r²SCAN+rVV10": -0.48, "PBEsol": -0.58, "RPBE": -0.45}, "r²SCAN mean Bader charges, e": {"Ta": 0.93, "Si": -0.47}}, "forms": {"as an interstitial": {"solution energy, eV": {"from Ar gas": {"static": {"r²SCAN": 11.71, "r²SCAN+rVV10": 11.58, "PBEsol": 11.22, "RPBE": 11.65}, "with zero-point energies": {"r²SCAN": 11.76, "r²SCAN+rVV10": 11.63, "PBEsol": 11.27, "RPBE": 11.69}}}, "agreement": "r²SCAN, r²SCAN+rVV10, PBEsol and RPBE put the static solution energy from Ar gas from 11.22 to 11.71 eV, a spread of 4% of r²SCAN's value.", "log₁₀ of the solubility in this form": {"under Ar": {"100 °C": {"r²SCAN": -165.5, "r²SCAN+rVV10": -163.8, "PBEsol": -158.9, "RPBE": -164.7}, "400 °C": {"r²SCAN": -94.8, "r²SCAN+rVV10": -93.9, "PBEsol": -91.2, "RPBE": -94.4}, "800 °C": {"r²SCAN": -62.0, "r²SCAN+rVV10": -61.4, "PBEsol": -59.7, "RPBE": -61.7}}}, "r²SCAN's lowest form": {"form": "The guest lies 1.28 Å from the nearest site, which is one of Si. Sites with no atom of their own within 0.7 Å: Si (1.3 Å from the guest), Si (1.3 Å from the guest). An atom of Si (2.4 Å from the guest) lies off the sites, or shares one. An atom of Si (2.4 Å from the guest) lies off the sites, or shares one.", "guest's nearest atoms' distances, Å": {"Si": [2.42, 2.42, 2.81, 2.81, 2.81, 2.81], "Ta": [2.48, 2.48]}, "guest's Bader charge, e": -0.36, "guest's Bader volume, Å³": 13.8, "quanta of the guest's vibrations, meV": [24, 32, 37], "relaxation volume, Å³": 25.0, "strain energy of the fixed cell, eV": 0.17, "atoms around the guest (x y z from it, Å)": "Si 1.46 -0.85 1.74; Si -1.47 0.84 -1.74; Ta 1.94 -1.07 -1.10; Ta -1.90 1.15 1.10; Si -0.67 -2.49 -1.12; Si -1.82 -1.82 1.12; Si 1.87 1.80 -1.08; Si 0.63 2.52 1.08; Ta 3.04 1.07 1.12; Ta -0.59 3.17 -1.12; Ta 0.63 -3.18 1.10; Ta -3.07 -1.05 -1.10"}, "other low forms": [{"static energy over that form, eV": {"r²SCAN": 0.12, "r²SCAN+rVV10": 0.14, "PBEsol": 0.1, "RPBE": 0.1}, "in r²SCAN": {"form": "The guest lies 0.83 Å from the nearest site, which is one of Si. Site with no atom of its own within 0.7 Å: Si (0.8 Å from the guest). An atom of Si (2.4 Å from the guest) lies off the sites, or shares one.", "guest's nearest atoms' distances, Å": {"Ta": [2.33, 2.38], "Si": [2.45, 2.7, 2.71, 2.76, 2.76]}, "guest's Bader charge, e": -0.35, "guest's Bader volume, Å³": 13.5, "quanta of the guest's vibrations, meV": [29, 40, 46], "relaxation volume, Å³": 28.5, "strain energy of the fixed cell, eV": 0.21, "atoms around the guest (x y z from it, Å)": "Ta 1.42 0.12 1.85; Ta 0.00 2.32 -0.52; Si -0.05 -1.88 -1.56; Si -1.35 -1.47 1.83; Si -2.47 0.92 -0.61; Si 2.57 0.90 -0.47; Si -1.34 1.67 1.74; Ta -1.28 0.09 -2.83; Ta -2.44 -1.98 -0.52; Ta 2.47 -2.02 -0.50; Si 1.19 -2.56 1.72; Si 1.24 1.50 -2.69"}}]}, "at the Si vacancy": {"lone vacancy's formation energy, eV": {"r²SCAN": 1.94, "r²SCAN+rVV10": 2.07, "PBEsol": 2.31, "RPBE": 1.82}, "solution energy, with the making of the vacancy, eV": {"from Ar gas": {"static": {"r²SCAN": 8.22, "r²SCAN+rVV10": 8.12, "PBEsol": 7.95, "RPBE": 8.3}, "with zero-point energies": {"r²SCAN": 8.26, "r²SCAN+rVV10": 8.16, "PBEsol": 7.99, "RPBE": 8.34}}}, "binding energy, eV": {"static": {"r²SCAN": 5.43, "r²SCAN+rVV10": 5.54, "PBEsol": 5.59, "RPBE": 5.17}, "with zero-point energies": {"r²SCAN": 5.43, "r²SCAN+rVV10": 5.54, "PBEsol": 5.6, "RPBE": 5.18}}, "agreement": "r²SCAN, r²SCAN+rVV10, PBEsol and RPBE put the static binding energy from 5.17 to 5.59 eV, a spread of 8% of r²SCAN's value.", "log₁₀ of the vacancies per host atom that would trap half of the guests": {"100 °C": {"r²SCAN": -73.7, "r²SCAN+rVV10": -75.1, "PBEsol": -75.8, "RPBE": -70.2}, "400 °C": {"r²SCAN": -40.9, "r²SCAN+rVV10": -41.8, "PBEsol": -42.1, "RPBE": -39.0}, "800 °C": {"r²SCAN": -25.7, "r²SCAN+rVV10": -26.3, "PBEsol": -26.5, "RPBE": -24.5}}, "in r²SCAN": {"form": "The guest is on a site of Si, 0.06 Å from its centre.", "guest's nearest atoms' distances, Å": {"Ta": [2.69, 2.69, 2.78, 2.78, 3.04], "Si": [2.79, 2.79, 2.79, 2.91, 2.91, 3.11, 3.11, 3.32, 3.32]}, "guest's Bader charge, e": -0.26, "guest's Bader volume, Å³": 14.4, "quanta of the guest's vibrations, meV": [22, 29, 30], "relaxation volume, Å³": 10.7, "strain energy of the fixed cell, eV": 0.03, "atoms around the guest (x y z from it, Å)": "Ta 1.34 -0.66 2.24; Ta 0.10 1.49 -2.24; Ta -2.35 1.47 0.01; Ta 0.10 -2.77 -0.01; Si -1.23 0.79 2.37; Si 0.07 -1.46 -2.37; Si -2.42 -1.40 0.00; Si 0.21 2.90 -0.02; Si 2.62 -1.27 0.02; Ta 2.63 1.52 0.00; Si -2.23 0.05 -2.16; Si -1.07 -1.96 2.16; Si 2.52 0.05 -2.17; Si 1.30 2.16 2.17"}}, "at the Ta vacancy": {"lone vacancy's formation energy, eV": {"r²SCAN": 3.37, "r²SCAN+rVV10": 3.46, "PBEsol": 3.29, "RPBE": 3.0}, "solution energy, with the making of the vacancy, eV": {"from Ar gas": {"static": {"r²SCAN": 10.2, "r²SCAN+rVV10": 10.09, "PBEsol": 9.51, "RPBE": 9.9}, "with zero-point energies": {"r²SCAN": 10.24, "r²SCAN+rVV10": 10.14, "PBEsol": 9.55, "RPBE": 9.95}}}, "binding energy, eV": {"static": {"r²SCAN": 4.89, "r²SCAN+rVV10": 4.95, "PBEsol": 5.0, "RPBE": 4.75}, "with zero-point energies": {"r²SCAN": 4.89, "r²SCAN+rVV10": 4.95, "PBEsol": 5.0, "RPBE": 4.75}}, "agreement": "r²SCAN, r²SCAN+rVV10, PBEsol and RPBE put the static binding energy from 4.75 to 5.00 eV, a spread of 5% of r²SCAN's value.", "log₁₀ of the vacancies per host atom that would trap half of the guests": {"100 °C": {"r²SCAN": -66.5, "r²SCAN+rVV10": -67.4, "PBEsol": -68.0, "RPBE": -64.6}, "400 °C": {"r²SCAN": -37.0, "r²SCAN+rVV10": -37.5, "PBEsol": -37.9, "RPBE": -36.0}, "800 °C": {"r²SCAN": -23.3, "r²SCAN+rVV10": -23.6, "PBEsol": -23.8, "RPBE": -22.7}}, "in r²SCAN": {"form": "The guest is on a site of Ta, 0.69 Å from its centre.", "guest's nearest atoms' distances, Å": {"Si": [2.52, 2.52, 2.62, 2.62, 2.92, 2.92, 2.98, 2.98, 3.26, 3.26], "Ta": [3.15, 3.15]}, "guest's Bader charge, e": -0.25, "guest's Bader volume, Å³": 15.0, "quanta of the guest's vibrations, meV": [27, 28, 36], "relaxation volume, Å³": 13.6, "strain energy of the fixed cell, eV": 0.05, "atoms around the guest (x y z from it, Å)": "Si 0.44 0.66 2.40; Si 0.44 -0.66 -2.40; Si 2.02 1.66 -0.19; Si 2.02 -1.66 0.19; Si -1.83 0.65 -2.18; Si -1.83 -0.65 2.18; Si -0.70 2.90 -0.01; Si -0.70 -2.90 0.01; Ta 0.50 2.13 -2.27; Ta 0.50 -2.13 2.27; Si -3.00 1.27 0.01; Si -3.00 -1.27 -0.01"}}}, "run_times": ["a perfect crystal, relaxed in r²SCAN in VASP, 4 runs (1 to 9 atoms): 60 to 698 s each on 32 vCPUs (AMD EPYC, Intel Xeon).", "a perfect crystal, relaxed in PBEsol in VASP, 3 runs (1 to 9 atoms): 35 to 310 s each on 32 vCPUs (AMD EPYC, Intel Xeon).", "a perfect crystal, relaxed in RPBE in VASP, 3 runs (1 to 9 atoms): 33 to 345 s each on 32 vCPUs (AMD EPYC, Intel Xeon).", "a perfect crystal, relaxed in r²SCAN+rVV10 in VASP, 3 runs (1 to 9 atoms): 73 to 308 s each on 32 vCPUs (AMD EPYC, Intel Xeon).", "a reference gas, relaxed in r²SCAN in VASP, with its vibrations (1 atoms): 55 s on 16 vCPUs (AMD EPYC).", "a reference gas, relaxed in PBEsol in VASP, with its vibrations (1 atoms): 25 s on 16 vCPUs (Intel Xeon).", "a reference gas, relaxed in RPBE in VASP, with its vibrations (1 atoms): 31 s on 16 vCPUs (AMD EPYC).", "a reference gas, relaxed in r²SCAN+rVV10 in VASP, with its vibrations (1 atoms): 80 s on 16 vCPUs (Intel Xeon).", "single points in r²SCAN and r²SCAN+rVV10 in VASP, with Bader charges by critic2, and r²SCAN's levels on the fine mesh, 12 runs (161 to 163 atoms): 3,279 to 8,261 s each on 32 vCPUs (AMD EPYC, Intel Xeon).", "a PBEsol single point in VASP, on the coarse mesh, 12 runs (161 to 163 atoms): 873 to 1,542 s each on 16 vCPUs (AMD EPYC, Intel Xeon).", "a RPBE single point in VASP, on the coarse mesh, 12 runs (161 to 163 atoms): 957 to 2,103 s each on 16 vCPUs (AMD EPYC, Intel Xeon).", "a search for forms and paths with the learned potential PET-OMat-S 1.0, which only proposes structures (163 atoms): 988 s on 8 vCPUs (AMD EPYC).", "a search for forms and paths with the learned potential PET-MAD-S 1.6, which only proposes structures (163 atoms): 1,187 s on 8 vCPUs (Intel Xeon).", "the choice of the next runs, with any further paths from the learned potential PET-OMat-S 1.0, 8 runs: 2 to 212 s each on 4 vCPUs (AMD EPYC, Intel Xeon).", "a r²SCAN single point in VASP, to screen a proposed structure, 58 runs (161 to 163 atoms): 647 to 2,675 s each on 16 vCPUs (AMD EPYC, Intel Xeon).", "a r²SCAN relaxation in VASP, with the guest's force constants, 7 runs (162 to 163 atoms): 3,520 to 11,485 s each on 32 vCPUs (AMD EPYC, Intel Xeon).", "a r²SCAN search for a saddle in VASP, with the guest's force constants and a descent to its ends, 9 runs (163 atoms): 3,496 to 21,114 s each on 32 vCPUs (AMD EPYC, Intel Xeon).", "a r²SCAN search for a saddle in VASP, from an elastic band, with the guest's force constants and a descent to its ends, 3 runs (163 atoms): 4,645 to 14,166 s each on 32 vCPUs (AMD EPYC, Intel Xeon).", "PBEsol single points in VASP, with and without spin, 4 runs (162 to 163 atoms): 2,419 to 4,388 s each on 16 vCPUs (AMD EPYC, Intel Xeon).", "a search for single sites' forms with the learned potential PET-MAD-S 1.6, which only proposes structures, 2 runs (161 atoms): 593 to 690 s each on 4 vCPUs (AMD EPYC).", "a search for single sites' forms with the learned potential PET-OMat-S 1.0, which only proposes structures, 2 runs (161 atoms): 375 to 450 s each on 4 vCPUs (AMD EPYC).", "a r²SCAN relaxation in VASP, 2 runs (161 atoms): 1,169 to 3,046 s each on 32 vCPUs (AMD EPYC).", "a search for the guest's forms at a vacancy with the learned potential PET-OMat-S 1.0, which only proposes structures, 4 runs (162 atoms): 102 to 285 s each on 8 vCPUs (AMD EPYC, Intel Xeon).", "a search for the guest's forms at a vacancy with the learned potential PET-MAD-S 1.6, which only proposes structures, 2 runs (162 atoms): 247 to 358 s each on 8 vCPUs (AMD EPYC, Intel Xeon)."]}